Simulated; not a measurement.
{"property": "nucleation of a metal on a surface: a small cluster, flat against heaped", "metal": "Ir", "atoms": 3, "substrate": "Ta(110)", "series": ["Ir clusters on Ta(110), by the number of atoms", "Clusters of 3 atoms on Ta(110), by the metal", "Clusters of 3 Ir atoms, by the substrate"], "slab": "The slab was cut from the bulk crystal, and its lowest 48 atoms are held. Its cell has 96 atoms.", "method": "Plane-wave PAW DFT, with a dipole correction, a 3×3 k-mesh and 0.15 eV of Gaussian smearing, from which the energies are extrapolated to none. r²SCAN+rVV10 (cutoff 570 eV) chose the structures. RPBE (420 eV) and PBEsol (420 eV) relaxed those again wherever they give a value, with no wider search. Each of these has its own lattice constant. In the DFT code each final energy had a search for lower electronic states with collinear spins, which doesn't try every magnetic order. There is no spin–orbit, zero-point or thermal term, and no vibrations were calculated. The free atom is in each method's lowest state, which needn't be the real atom's.", "search": "The learned potentials PET-MAD-S v1.6.0 and PET-OMat-S v1.0.0 (with D3) relaxed 200 random, grown and altered starts, and any that split or came within 4.3 Å of its periodic image was dropped. r²SCAN+rVV10 at 450 eV on a 2×2 k-mesh shifted off Γ began to relax 8 of their low structures, and went on with 4, of which 2 had the full settings. A potential also chose some of the relaxations' steps, but every structure here ends on DFT's own forces (at most 0.06 eV/Å, or 0.08 in the other relaxed methods).", "definitions": "A cluster is heaped if an atom sits on top of others, or stands over 1.2 Å above one and clearly further from the slab, so an upright one counts. Any other is called flat, and can be tilted, puckered or even three-dimensional. Either may be a saddle. One under which a bond of the slab has parted counts apart, as reacted. Reactions, alloying and defects weren't searched for. But for their difference, the energies are of the lower of flat and heaped, and a positive binding is a gain.", "known_errors": "This method missed our own marks against measurements. In r²SCAN+rVV10, dimers' binding on metals had a median error of 47% (0.09 eV; always guessing the measured median gives 34%), too strong in 6 of 14, with the right sign in 10 of 11 changes over 0.1 eV. Lone atoms' binding, nearly all on metals, had a median error of 26% (0.53 eV; always guessing the measured median gives 15%), too strong in 21 of 26, with the right sign in 48 of 62 changes over 0.1 eV. Whether the flat cluster of six is the lower gave the observed wetting in 50 of 59 pairs, and wrongly said 'wets' in 9 and 'does not wet' in 0, while guessing that metals alone are wetted gets 50. No nitride, silica or passivated face was among these. A search of twice the effort from another seed, on 25 random pairs of this sort, ended over 0.1 eV lower for 8 of 129 structures and as much higher for 1 (by at most 1.2 eV, or 11% of that one's binding against free atoms). It found 6 forms that the first hadn't, and missed 3. With a denser mesh (and a metal one layer thicker) or a wider sheet, the binding per atom of 12 clusters of four against free atoms moved by at most 0.09 eV (2%). Heaped less flat moved by at most 0.11 eV (10% of its mean size), but for one case whose new search missed the lowest heap, by 2.0 eV.", "energies_eV": {"heaped less flat, for the whole cluster (positive if flat is lower)": {"r²SCAN+rVV10": 3.95, "RPBE": 3.55, "PBEsol": 3.78}, "binding per atom, against lone adatoms": {"r²SCAN+rVV10": -0.16, "RPBE": -0.19, "PBEsol": -0.09}, "binding of the last atom, against a lone adatom": {"r²SCAN+rVV10": -0.12, "PBEsol": 0.0}, "energy per atom over the bulk metal": {"r²SCAN+rVV10": -0.69, "RPBE": -0.89, "PBEsol": -0.48}, "binding per atom, against free atoms": {"r²SCAN+rVV10": 8.27, "RPBE": 7.42, "PBEsol": 8.86}}, "agreement_on_the_sign": {"heaped less flat, for the whole cluster (positive if flat is lower)": "all 3 methods agree", "binding per atom, against lone adatoms": "all 3 methods agree"}, "structures_in_r²SCAN+rVV10": {"surface_cell_ang": [[11.41, -8.07], [7.61, 10.76]], "flat": {"shape": "a line", "raised_atoms": 0, "distances_between_neighbours_ang": [2.85, 2.85], "each_atom's_nearest_in_the_slab_ang": ["Ta 2.46, Ta 2.47", "Ta 2.46, Ta 2.47", "Ta 2.47, Ta 2.47"], "heights_over_the_clean_slab's_highest_atom_but_H_ang": [1.79, 1.79, 1.83], "largest_move_of_a_slab_atom_but_H_ang": 0.16, "bader_charge_e": -3.13, "atoms'_Hirshfeld_moments_muB": [0.0, 0.0, 0.0], "moment_of_the_cell_muB": 0.0, "work_function_eV": 4.74, "binding_within_the_cluster_lifted_off_and_frozen_eV": 4.57, "binding_of_that_frozen_cluster_to_the_slab_eV": 20.23, "distance_to_its_periodic_image_ang": 9.9, "atoms_from_its_middle_ang": ["Ir 0.91 -2.70 -0.01", "Ir -0.91 2.70 -0.01", "Ir 0.00 0.00 0.03"], "nearest_slab_atoms_ang": ["Ta 1.94 -1.32 -1.76", "Ta -1.94 1.31 -1.76", "Ta 0.04 4.10 -1.81", "Ta -0.03 -4.10 -1.81", "Ta 0.98 1.40 -1.76", "Ta -0.98 -1.40 -1.76", "Ta -2.82 4.03 -1.65", "Ta 2.82 -4.03 -1.65"]}, "heaped": {"shape": "planar", "raised_atoms": 1, "distances_between_neighbours_ang": [2.39, 2.39], "each_atom's_nearest_in_the_slab_ang": ["Ta 2.43, Ta 2.48, Ta 2.78, Ta 2.79", "Ta 3.32", "Ta 2.43, Ta 2.48, Ta 2.78, Ta 2.79"], "heights_over_the_clean_slab's_highest_atom_but_H_ang": [1.62, 3.25, 1.62], "largest_move_of_a_slab_atom_but_H_ang": 0.28, "bader_charge_e": -2.55, "atoms'_Hirshfeld_moments_muB": [0.0, 0.6, 0.0], "moment_of_the_cell_muB": 0.9, "work_function_eV": 4.91, "binding_within_the_cluster_lifted_off_and_frozen_eV": 7.27, "binding_of_that_frozen_cluster_to_the_slab_eV": 13.59, "distance_to_its_periodic_image_ang": 9.7, "atoms_from_its_middle_ang": ["Ir 1.03 1.41 -0.54", "Ir -0.05 0.04 1.08", "Ir -0.98 -1.45 -0.54"], "nearest_slab_atoms_ang": ["Ta 0.03 -0.02 -2.23", "Ta -2.03 -2.93 -2.24", "Ta 2.09 2.88 -2.24", "Ta -0.89 2.74 -2.04", "Ta -2.88 -0.07 -2.04", "Ta 0.95 -2.78 -2.04", "Ta 2.94 0.03 -2.04"]}}, "lone_adatom": {"binding_against_the_free_atom_eV": {"r²SCAN+rVV10": 8.43, "RPBE": 7.61, "PBEsol": 8.95}, "in_r²SCAN+rVV10": {"each_atom's_nearest_in_the_slab_ang": ["Ta 2.45, Ta 2.45, Ta 2.81, Ta 2.81"], "heights_over_the_clean_slab's_highest_atom_but_H_ang": [1.72], "largest_move_of_a_slab_atom_but_H_ang": 0.11, "bader_charge_e": -1.21, "atoms'_Hirshfeld_moments_muB": [0.0], "moment_of_the_cell_muB": 0.0, "work_function_eV": 4.85}}, "free_atom's_unpaired_electrons": {"r²SCAN+rVV10": 3.0, "RPBE": 3.0, "PBEsol": 3.0}, "bulk_metal_cohesive_energy_eV": {"r²SCAN+rVV10": 7.58, "RPBE": 6.53, "PBEsol": 8.38}, "clean_slab_in_r²SCAN+rVV10": {"work_function_eV": 4.99}, "other_runs": "Those of the lone adatom, the clean slab and the other references are in this pair's record of two atoms, and each smaller cluster's in its own.", "run_times": ["search for a cluster's structures on the learned potential PET-MAD-S v1.6.0 (99 atoms): 335 s on 8 vCPUs (Intel Xeon).", "search for a cluster's structures on the learned potential PET-OMat-S v1.0.0 (99 atoms): 293 s on 8 vCPUs (AMD EPYC).", "relaxation of a cluster on the slab, with no result as it ran out of memory, 8 runs: 981 to 2,465 s each on 16 vCPUs (AMD EPYC).", "r²SCAN+rVV10 points of a first look at a cluster (first steps chosen on PET-MAD-S v1.6.0, corrected to them), in the DFT code, 4 runs (99 atoms): 526 to 1,244 s each on 32 vCPUs (AMD EPYC, Intel Xeon).", "r²SCAN+rVV10 points of a first look at a cluster (first steps chosen on PET-OMat-S v1.0.0, corrected to them), in the DFT code, 4 runs (99 atoms): 370 to 890 s each on 32 vCPUs (AMD EPYC, Intel Xeon).", "r²SCAN+rVV10 points that relax a cluster (first steps chosen on PET-MAD-S v1.6.0, corrected to them), in the DFT code, 2 runs (99 atoms): 230 to 1,771 s each on 8 vCPUs (AMD EPYC).", "r²SCAN+rVV10 points that relax a cluster (first steps chosen on PET-OMat-S v1.0.0, corrected to them), in the DFT code (99 atoms): 309 s on 8 vCPUs (Intel Xeon).", "r²SCAN+rVV10 points that relax a cluster, with the search for lower states (first steps chosen on PET-OMat-S v1.0.0, corrected to them), in the DFT code (99 atoms): 2,818 s on 32 vCPUs (Intel Xeon).", "r²SCAN+rVV10 points that relax a cluster, with the search for lower states (first steps chosen on PET-MAD-S v1.6.0, corrected to them), in the DFT code (99 atoms): 2,295 s on 32 vCPUs (AMD EPYC).", "RPBE points that relax a cluster, with the search for lower states (first steps chosen on PET-OMat-S v1.0.0, corrected to them), in the DFT code (99 atoms): 652 s on 32 vCPUs (AMD EPYC).", "PBEsol points that relax a cluster, with the search for lower states (first steps chosen on PET-OMat-S v1.0.0, corrected to them), in the DFT code (99 atoms): 354 s on 32 vCPUs (AMD EPYC).", "r²SCAN+rVV10 single points of a cluster lifted off its slab, with the search for lower states, in the DFT code, 2 runs (3 atoms): 241 to 592 s each on 8 vCPUs (AMD EPYC, Intel Xeon).", "RPBE points that relax a cluster, with the search for lower states (first steps chosen on PET-MAD-S v1.6.0, corrected to them), in the DFT code (99 atoms): 608 s on 32 vCPUs (AMD EPYC).", "PBEsol points that relax a cluster, with the search for lower states (first steps chosen on PET-MAD-S v1.6.0, corrected to them), in the DFT code (99 atoms): 407 s on 32 vCPUs (AMD EPYC)."]}